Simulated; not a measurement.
{"material": "P6/mmm LaZn₅(0001) on Fm-3m HfO₂(111)", "family": "metals on semiconductors and insulators", "design": {"substrate": "HfO2 Fm-3m", "film": "LaZn5", "fit": 1}, "method": "One abrupt interface between two stoichiometric slabs in vacuum, at 0 K, with the film strained to the substrate. Indices are on the axes of each space group's standard setting. Each crystal was relaxed beforehand in r²SCAN+rVV10 in VASP. The learned potential PET-MAD ranked its faces and endings, and with D3 chose the arrangement, and but for magnetic metals and some other magnets set the film's thinning and inner displacements and each slab's far face, which DFT holds as they are. r²SCAN+rVV10 in our DFT code (PAW, 480 eV, dipole correction) relaxed up to 6 Å on each side of the interface, and the same atoms of each slab alone, for up to three pairs of endings. The values are those of the pair with the highest work of separation less the cost of its two cuts, which is the potential's less what the bare slabs gain in DFT. Band edges are those of the unstrained bulk crystals in HSE06, plus any spin–orbit shift from r²SCAN in VASP, lined up by the atoms' potentials in each slab's middle, and followed to the interface along any field there.", "check_against_measurements": {"summary": "The barriers were compared with published measurements on 249 pairs, whatever face was measured and with a pair's two barriers related by its measured gap, and were 0.45 eV off for electrons and 0.53 for holes (root mean square), with the largest misses on wide gaps. Their differences between two substrates under one metal beat predicting none, though for electrons only narrowly without the gaps of over 5 eV, but those between two metals on one substrate didn't: they were 0.44 eV off against 0.38, though 70% of those measured at 0.2 eV or more had the right sign. The works were compared with those of 62 pairs, mostly from liquid drops on ceramics or glass and then raised by 28% (the median by which the solid metals' calculated surface energies exceed their liquids' measured surface tensions), and were 0.76 J/m² too high on average, most of all on nitrides, SiC and diamond, and their differences were worse than predicting none (1.04 against 0.54 J/m²). The dipole is unchecked. Where two metals' barriers were calculated to differ by 0.65 eV or more, the measured difference was typically a third of that, so a ranking of metals is the calculation's, and may not hold in real contacts. The 25 electron barriers that were calculated at 0.6 eV or less, with 1.5 eV or more for holes, were 0.5 eV too low on average. About a fifth of the library was added after this comparison: most of its magnets, ordered alloys and semimetals, every crystal of over 24 atoms, and those with Pr, Nd or a noble gas. Eleven electron barriers with those metals, seven of them Cr's, were then 0.77 eV off, or 0.43 without Cr on BN, which was 2.2 eV too low. Three more were stopped unfinished.", "properties": {"electron barrier": {"bar": "missed, with an error in a change of substrate of 0.63 eV, against a bar of 0.40 and 1.31 for predicting no change", "least_change_taken_as_resolved": "0.65 eV"}, "hole barrier": {"bar": "missed, with an error in a change of substrate of 0.80 eV, against a bar of 0.40 and 1.71 for predicting no change", "least_change_taken_as_resolved": "0.8 eV"}}, "failed": {"a barrier's change between two metals on one substrate": "an error of 0.44 eV, against a bar of 0.40 and 0.38 for predicting no change", "work of separation": "an error in a change of 1.04 J/m², against a bar of 0.45 and 0.54 for predicting no change"}}, "known_limit": "Against measurements of liquid metals on crystals with a gap, this method's works of separation did worse than predicting no change. They are those of ideal, clean faces, and can be many times the measured ones, above all on diamond, SiC and nitrides. Our DFT code often warns that a k-mesh, which is shifted off Γ, lacks the crystal's symmetry. For 107 bulk crystals with that warning, the HSE06 gaps were within 0.1 eV of VASP's. Its effect on the slabs is untested.", "warnings": ["Nothing tests how far the two crystals would react in time, or whether this interface could be grown. Other faces, endings or oxygen contents can give very different values."], "substrate": {"formula": "HfO2", "space_group": "Fm-3m", "lattice_lengths_A": [5.038, 5.038, 5.038], "face": "(111)", "cells_in_the_ending": 1, "outer_planes_before_relaxing": "O, Hf at 0.7 Å, O at 1.5 Å, O at 2.9 Å", "on_the_relaxed_bare_face": "each element's outermost atom lies at a depth of 0.0 Å for O and 0.8 Å for Hf", "hse06_gap_eV": 5.43, "r2scan_rvv10_gap_without_spin_orbit_coupling_eV": 4.29, "spin_orbit_coupling_included": true, "bare_ionisation_energy_eV": 7.87, "bare_electron_affinity_eV": 2.43}, "film": {"formula": "LaZn5", "space_group": "P6/mmm", "lattice_lengths_A": [5.41, 5.41, 4.183], "face": "(0001)", "cells_in_the_ending": 1, "outer_planes_before_relaxing": "LaZn₂, Zn₃ at 2.1 Å", "on_the_relaxed_bare_face": "each element's outermost atom lies at a depth of 0.0 Å for Zn and 0.1 Å for La", "note": "The lattice lengths are the unstrained crystal's, and the bare levels the strained film's.", "bare_work_function_eV": 3.8}, "fit": "3 cells of LaZn₅(0001) on 7 of HfO₂(111), with [01-10] along [2-31], in 76.9 Å² and 201 atoms; the film is strained by +0.6% and +0.6% in the plane and −0.5% along its normal", "values": {"electron_barrier_eV": 1.03, "hole_barrier_eV": 4.4, "work_of_separation_J_per_m2": 0.85, "shortest_distance_across_A": 2.35, "interface_dipole_eV": 0.33}, "standard_errors": {}, "definitions": {"electron_barrier_eV": "The substrate's conduction edge less the Fermi level.", "hole_barrier_eV": "The Fermi level less the substrate's valence edge.", "work_of_separation_J_per_m2": "The energy to part the interface into two relaxed slabs, with the film still strained.", "shortest_distance_across_A": "The shortest distance between an atom of the substrate and one of the film.", "interface_dipole_eV": "How far joining raises the film's levels against the substrate's, from where a common vacuum level puts them."}, "search": ["the learned potential PET-MAD, with D3's dispersion, relaxed 32 placings of 2 pairs of endings, and has a work of separation of 1.34 J/m² for this one", "HfO₂ ends, before relaxing and in one cell of its face, in O, Hf at 0.7 Å, O at 1.5 Å, O at 2.9 Å", "LaZn₅ ends, before relaxing and in one cell of its face, in LaZn₂, Zn₃ at 2.1 Å"], "other_endings": ["in the same DFT with LaZn₅ ending in Zn₃, LaZn₂ at 2.1 Å, which ranks 0.20 J/m² behind: electron barrier 1.32 eV, hole barrier 4.11 eV, dipole +0.53 eV and work of separation 0.66 J/m², with a bare work function of 4.29 eV for LaZn₅ and Zn–O nearest across (its joined cell's furthest atom, of Zn, moved 1.97 Å; less sure, for a rearranged joined cell and a rearranged bare slab)"], "bonding": "shortest distance across 2.35 Å (La–O, the film's atom first); contacts within 1.17 times their covalent radii and 0.7 Å of both atoms' shortest: La–O 5.2 per nm² at 2.35–3.09 Å, Zn–Hf 1.3 per nm² at 2.98 Å", "structure": {"cell_A": [[-1.781, 9.255, 0.0], [-7.125, -6.17, 0.0], [0.0, 0.0, 46.08]], "symbols": "O Hf O O Hf O O Hf O O Hf O O Hf O O Hf O O Hf O O Hf O O Hf O O Hf O O Hf O O Hf O O Hf O O Hf O O Hf O O Hf O O Hf O O Hf O O Hf O O Hf O O Hf O O Hf O O Hf O O Hf O O Hf O O Hf O O Hf O O Hf O O Hf O O Hf O O Hf O O Hf O O Hf O O Hf O O Hf O O Hf O O Hf O O Hf O O Hf O O Hf O O Hf O O Hf O O Hf O O Hf O O Hf O O Hf O O Hf O O Hf O O Hf O Zn Zn Zn La Zn Zn Zn Zn Zn La Zn Zn Zn Zn Zn La Zn Zn Zn Zn Zn La Zn Zn Zn Zn Zn La Zn Zn Zn Zn Zn La Zn Zn Zn Zn Zn La Zn Zn Zn Zn Zn La Zn Zn Zn Zn Zn La Zn Zn", "substrate_atoms": 147, "positions_from_the_learned_potential_A": [[-5.34, -1.03, 6.93], [-5.35, -3.09, 7.73], [-3.56, -2.06, 8.46], [-5.34, -3.09, 9.87], [-3.57, -2.06, 10.61], [-5.34, -1.03, 11.34], [-3.56, -2.06, 12.8], [-5.34, -1.03, 13.53], [-5.34, -3.09, 14.26], [-5.34, -1.03, 15.71], [-5.34, -3.09, 16.44], [-3.56, -2.06, 17.17], [-5.34, -3.09, 18.62], [-3.56, -2.06, 19.35], [-5.34, -1.03, 20.07], [-3.6, -2.09, 21.56], [-5.33, -1.07, 22.25], [-5.48, -3.08, 23.08], [-5.12, -1.06, 24.61], [-5.45, -3.17, 25.17], [-3.8, -2.72, 26.4], [-7.12, 2.06, 6.93], [-7.13, -0.01, 7.73], [-5.34, 1.03, 8.46], [-7.12, -0.0, 9.87], [-5.35, 1.03, 10.61], [-7.12, 2.06, 11.34], [-5.34, 1.03, 12.8], [-7.12, 2.06, 13.53], [-7.12, 0.0, 14.26], [-7.12, 2.06, 15.71], [-7.12, 0.0, 16.44], [-5.34, 1.03, 17.17], [-7.12, 0.0, 18.62], [-5.34, 1.03, 19.35], [-7.12, 2.06, 20.07], [-5.31, 1.0, 21.62], [-7.13, 2.06, 22.22], [-7.07, -0.12, 23.08], [-7.14, 2.01, 24.34], [-7.0, -0.04, 25.17], [-5.31, 1.14, 25.92], [-3.56, 2.06, 6.93], [-3.57, -0.01, 7.73], [-1.78, 1.03, 8.46], [-3.56, -0.0, 9.87], [-1.79, 1.03, 10.61], [-3.56, 2.06, 11.34], [-1.78, 1.03, 12.8], [-3.56, 2.06, 13.53], [-3.56, 0.0, 14.26], [-3.56, 2.06, 15.71], [-3.56, 0.0, 16.44], [-1.78, 1.03, 17.17], [-3.56, 0.0, 18.62], [-1.78, 1.03, 19.35], [-3.56, 2.06, 20.07], [-1.79, 1.08, 21.55], [-3.57, 2.06, 22.22], [-3.4, -0.06, 23.1], [-3.51, 2.08, 24.33], [-3.53, 0.24, 25.21], [-2.25, 1.57, 26.4], [-5.34, 5.14, 6.93], [-5.35, 3.08, 7.73], [-3.56, 4.11, 8.46], [-5.34, 3.08, 9.87], [-3.57, 4.11, 10.61], [-5.34, 5.14, 11.34], [-3.56, 4.11, 12.8], [-5.34, 5.14, 13.53], [-5.34, 3.09, 14.26], [-5.34, 5.14, 15.71], [-5.34, 3.09, 16.44], [-3.56, 4.11, 17.17], [-5.34, 3.09, 18.62], [-3.56, 4.11, 19.35], [-5.34, 5.14, 20.07], [-3.55, 4.16, 21.62], [-5.35, 5.14, 22.22], [-5.34, 3.09, 22.99], [-5.38, 5.18, 24.33], [-5.34, 3.09, 25.1], [-3.67, 4.09, 25.92], [-7.12, -4.11, 6.93], [-1.78, 9.25, 7.73], [-7.12, 4.11, 8.46], [-1.78, 9.25, 9.87], [-7.13, 4.11, 10.61], [-7.12, -4.12, 11.34], [-7.12, 4.11, 12.8], [-7.12, -4.11, 13.53], [-0.0, 0.0, 14.26], [-7.12, -4.11, 15.71], [-0.0, 0.0, 16.44], [-7.12, 4.11, 17.17], [-0.0, 0.0, 18.62], [-7.12, 4.11, 19.35], [-7.12, -4.11, 20.07], [-7.17, 4.1, 21.62], [-7.17, -4.1, 22.25], [-0.13, -0.1, 23.1], [-7.27, -4.29, 24.63], [-8.72, 2.94, 25.21], [-7.04, 4.04, 25.92], [-1.78, 5.14, 6.93], [-1.78, 3.08, 7.73], [-7.12, -2.06, 8.46], [-1.78, 3.08, 9.87], [-7.13, -2.06, 10.61], [-1.78, 5.14, 11.34], [-7.12, -2.06, 12.8], [-1.78, 5.14, 13.53], [-1.78, 3.09, 14.26], [-1.78, 5.14, 15.71], [-1.78, 3.09, 16.44], [-7.12, -2.06, 17.17], [-1.78, 3.09, 18.62], [-7.12, -2.06, 19.35], [-1.78, 5.14, 20.07], [-7.12, -2.05, 21.53], [-1.75, 5.17, 22.25], [-1.7, 3.2, 23.09], [-1.86, 5.36, 24.63], [-1.81, 3.22, 25.17], [-7.12, -2.05, 25.88], [-1.78, -1.03, 6.93], [-3.57, 6.16, 7.73], [-1.78, 7.2, 8.46], [-3.56, 6.17, 9.87], [-1.79, 7.2, 10.61], [-1.78, -1.03, 11.34], [-1.78, 7.2, 12.8], [-1.78, -1.03, 13.53], [-3.56, 6.17, 14.26], [-1.78, -1.03, 15.71], [-3.56, 6.17, 16.44], [-1.78, 7.2, 17.17], [-3.56, 6.17, 18.62], [-1.78, 7.2, 19.35], [-1.78, -1.03, 20.07], [-1.73, 7.18, 21.55], [-1.78, -1.03, 22.15], [-3.58, 6.34, 23.1], [-1.78, -1.02, 25.22], [-3.78, 6.09, 25.21], [-8.21, 1.16, 26.4], [-6.83, -3.62, 39.14], [-6.83, 3.59, 39.15], [-0.6, -0.02, 39.14], [-2.38, 2.04, 37.08], [-6.53, -5.16, 37.0], [-1.79, -1.04, 37.0], [-6.83, -3.62, 34.97], [-6.83, 3.58, 34.97], [-0.59, -0.02, 34.97], [-2.38, 2.04, 32.92], [-6.53, -5.16, 32.92], [-1.78, -1.05, 32.92], [-6.84, -3.61, 30.85], [-6.85, 3.59, 30.85], [-0.61, -0.01, 30.86], [-2.4, 1.97, 28.66], [-6.56, -5.11, 28.81], [-1.78, -1.05, 28.8], [-3.27, 6.67, 39.14], [-1.49, 4.62, 39.15], [-4.16, 4.09, 39.14], [-4.16, -3.1, 37.08], [-2.97, 5.12, 37.0], [-5.35, 3.07, 37.0], [-3.27, 6.67, 34.97], [-1.49, 4.61, 34.97], [-4.16, 4.1, 34.97], [-4.16, -3.1, 32.92], [-2.97, 5.12, 32.92], [-5.35, 3.07, 32.89], [-3.26, 6.67, 30.86], [-1.47, 4.62, 30.85], [-4.13, 4.11, 30.85], [-4.08, -3.09, 28.65], [-2.91, 5.12, 28.81], [-5.35, 3.07, 28.88], [-5.05, 1.52, 39.14], [-3.27, -0.53, 39.15], [-5.94, -1.05, 39.14], [-7.72, 1.01, 37.08], [-4.75, -0.02, 37.0], [-7.13, -2.07, 37.0], [-5.05, 1.53, 34.97], [-3.27, -0.53, 34.97], [-5.94, -1.05, 34.97], [-7.72, 1.01, 32.92], [-4.76, -0.01, 32.92], [-7.13, -2.07, 32.92], [-5.05, 1.5, 30.85], [-3.27, -0.54, 30.86], [-5.94, -1.06, 30.85], [-7.76, 1.08, 28.66], [-4.78, -0.06, 28.81], [-7.12, -2.08, 28.8]], "relaxed_positions_A": [[-5.34, -1.03, 6.93], [-5.35, -3.09, 7.73], [-3.56, -2.06, 8.46], [-5.34, -3.09, 9.87], [-3.57, -2.06, 10.61], [-5.34, -1.03, 11.34], [-3.56, -2.06, 12.8], [-5.34, -1.03, 13.53], [-5.34, -3.09, 14.26], [-5.34, -1.03, 15.71], [-5.34, -3.09, 16.44], [-3.56, -2.06, 17.17], [-5.34, -3.09, 18.62], [-3.56, -2.06, 19.35], [-5.34, -1.03, 20.07], [-3.61, -2.17, 21.51], [-5.28, -1.03, 22.32], [-5.5, -3.0, 23.12], [-5.05, -0.91, 24.62], [-5.4, -3.13, 25.2], [-3.72, -2.55, 26.33], [-7.12, 2.06, 6.93], [-7.13, -0.01, 7.73], [-5.34, 1.03, 8.46], [-7.12, -0.0, 9.87], [-5.35, 1.03, 10.61], [-7.12, 2.06, 11.34], [-5.34, 1.03, 12.8], [-7.12, 2.06, 13.53], [-7.12, 0.0, 14.26], [-7.12, 2.06, 15.71], [-7.12, 0.0, 16.44], [-5.34, 1.03, 17.17], [-7.12, 0.0, 18.62], [-5.34, 1.03, 19.35], [-7.12, 2.06, 20.07], [-5.39, 1.05, 21.56], [-7.13, 2.06, 22.23], [-7.05, -0.13, 23.05], [-7.12, 2.01, 24.28], [-7.0, -0.02, 25.15], [-5.46, 1.22, 26.08], [-3.56, 2.06, 6.93], [-3.57, -0.01, 7.73], [-1.78, 1.03, 8.46], [-3.56, -0.0, 9.87], [-1.79, 1.03, 10.61], [-3.56, 2.06, 11.34], [-1.78, 1.03, 12.8], [-3.56, 2.06, 13.53], [-3.56, 0.0, 14.26], [-3.56, 2.06, 15.71], [-3.56, 0.0, 16.44], [-1.78, 1.03, 17.17], [-3.56, 0.0, 18.62], [-1.78, 1.03, 19.35], [-3.56, 2.06, 20.07], [-1.73, 1.12, 21.53], [-3.56, 1.98, 22.33], [-3.49, -0.07, 22.73], [-3.55, 1.82, 24.42], [-3.55, 0.18, 25.8], [-2.16, 1.65, 26.47], [-5.34, 5.14, 6.93], [-5.35, 3.08, 7.73], [-3.56, 4.11, 8.46], [-5.34, 3.08, 9.87], [-3.57, 4.11, 10.61], [-5.34, 5.14, 11.34], [-3.56, 4.11, 12.8], [-5.34, 5.14, 13.53], [-5.34, 3.09, 14.26], [-5.34, 5.14, 15.71], [-5.34, 3.09, 16.44], [-3.56, 4.11, 17.17], [-5.34, 3.09, 18.62], [-3.56, 4.11, 19.35], [-5.34, 5.14, 20.07], [-3.55, 4.21, 21.57], [-5.3, 5.13, 22.25], [-5.26, 3.09, 23.02], [-5.36, 5.24, 24.32], [-5.33, 3.06, 25.12], [-3.66, 4.07, 25.77], [-7.12, -4.11, 6.93], [-1.78, 9.25, 7.73], [-7.12, 4.11, 8.46], [-1.78, 9.25, 9.87], [-7.13, 4.11, 10.61], [-7.12, -4.12, 11.34], [-7.12, 4.11, 12.8], [-7.12, -4.11, 13.53], [0.0, 0.0, 14.26], [-7.12, -4.11, 15.71], [0.0, 0.0, 16.44], [-7.12, 4.11, 17.17], [0.0, 0.0, 18.62], [-7.12, 4.11, 19.35], [-7.12, -4.11, 20.07], [-7.15, 4.12, 21.64], [-7.17, -4.08, 22.34], [-0.13, -0.13, 23.07], [-7.28, -4.28, 24.53], [-8.72, 2.94, 25.19], [-7.04, 4.07, 25.8], [-1.78, 5.14, 6.93], [-1.78, 3.08, 7.73], [-7.12, -2.06, 8.46], [-1.78, 3.08, 9.87], [-7.13, -2.06, 10.61], [-1.78, 5.14, 11.34], [-7.12, -2.06, 12.8], [-1.78, 5.14, 13.53], [-1.78, 3.09, 14.26], [-1.78, 5.14, 15.71], [-1.78, 3.09, 16.44], [-7.12, -2.06, 17.17], [-1.78, 3.09, 18.62], [-7.12, -2.06, 19.35], [-1.78, 5.14, 20.07], [-7.19, -2.09, 21.52], [-1.76, 5.18, 22.29], [-1.82, 3.18, 23.09], [-1.84, 5.38, 24.57], [-1.82, 3.2, 25.17], [-7.11, -2.05, 25.74], [-1.78, -1.03, 6.93], [-3.57, 6.16, 7.73], [-1.78, 7.2, 8.46], [-3.56, 6.17, 9.87], [-1.79, 7.2, 10.61], [-1.78, -1.03, 11.34], [-1.78, 7.2, 12.8], [-1.78, -1.03, 13.53], [-3.56, 6.17, 14.26], [-1.78, -1.03, 15.71], [-3.56, 6.17, 16.44], [-1.78, 7.2, 17.17], [-3.56, 6.17, 18.62], [-1.78, 7.2, 19.35], [-1.78, -1.03, 20.07], [-1.71, 7.17, 21.51], [-1.79, -1.01, 22.18], [-3.56, 6.37, 23.08], [-1.83, -0.93, 25.12], [-3.75, 6.13, 25.22], [-8.26, 1.22, 26.3], [-6.46, -3.39, 39.14], [-6.46, 3.82, 39.15], [-0.23, 0.21, 39.14], [-2.01, 2.27, 37.08], [-6.16, -4.93, 37.0], [-1.42, -0.82, 37.0], [-6.46, -3.39, 34.97], [-6.46, 3.81, 34.97], [-0.22, 0.21, 34.97], [-2.01, 2.26, 32.88], [-6.15, -4.94, 32.92], [-1.44, -0.82, 32.89], [-6.48, -3.38, 30.84], [-6.49, 3.82, 30.87], [-0.21, 0.21, 30.84], [-2.05, 2.17, 28.76], [-6.16, -4.88, 28.75], [-1.37, -0.85, 28.78], [-2.9, 6.89, 39.14], [-1.12, 4.84, 39.15], [-3.79, 4.32, 39.14], [-3.79, -2.87, 37.08], [-2.6, 5.35, 37.0], [-4.98, 3.3, 37.0], [-2.9, 6.9, 34.97], [-1.12, 4.84, 34.97], [-3.79, 4.33, 34.97], [-3.79, -2.88, 32.87], [-2.57, 5.35, 32.91], [-4.98, 3.29, 32.86], [-2.86, 6.88, 30.82], [-1.12, 4.87, 30.82], [-3.75, 4.34, 30.83], [-3.76, -2.82, 28.7], [-2.59, 5.34, 28.67], [-5.02, 3.37, 28.85], [-4.68, 1.75, 39.14], [-2.9, -0.3, 39.15], [-5.57, -0.82, 39.14], [-7.35, 1.24, 37.08], [-4.38, 0.21, 37.0], [-6.76, -1.84, 37.0], [-4.68, 1.75, 34.97], [-2.9, -0.3, 34.97], [-5.57, -0.82, 34.97], [-7.34, 1.25, 32.86], [-4.38, 0.2, 32.89], [-6.78, -1.82, 32.88], [-4.66, 1.71, 30.78], [-2.91, -0.32, 30.85], [-5.56, -0.81, 30.78], [-7.35, 1.28, 28.53], [-4.34, 0.13, 28.68], [-6.81, -1.86, 28.74]], "largest_force_eV_per_A": 0.076}, "run_times": ["structure search with the learned potential PET-MAD and D3 (201 atoms): 658 s on 16 vCPUs (Intel Xeon).", "r²SCAN+rVV10 potentials and edges of a bulk crystal in our DFT code (3 atoms): 7 s on 16 vCPUs (Intel Xeon).", "HSE06 band edges of a bulk crystal in our DFT code (3 atoms): 8 s on 16 vCPUs (Intel Xeon).", "r²SCAN+rVV10 relaxation of a slab in our DFT code, 5 runs (54 to 201 atoms): 64 to 2,594 s each on 16 vCPUs (AMD EPYC, Intel Xeon).", "r²SCAN+rVV10 single point of a slab in our DFT code, 2 runs (201 atoms): 234 to 319 s each on 60 vCPUs (Intel Xeon).", "r²SCAN+rVV10 single point of a slab in our DFT code, 3 runs (54 to 147 atoms): 76 to 313 s each on 16 vCPUs (AMD EPYC, Intel Xeon)."]}